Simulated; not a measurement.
{"formula": "NaYB12", "space_group": "Fm-3m", "property": "orbital make-up of the electronic states", "method": {"name": "r²SCAN, with Löwdin's projections of the states", "program": "our DFT code", "known_error": "In our tests on 61 crystals, our DFT code and VASP agreed within 0.05 eV on a centre and 1 point on a share nine times in ten, but another choice of orbitals often changes a share by 10 to 60% of itself, and typically moves a centre by 0.1 eV, or by 0.3 for an early metal's d and 0.7 for a metal's p."}, "notes": ["Our DFT code projects the states on free atoms' orbitals, made orthogonal by Löwdin's method, and our own script averages over energy, so counts and shares are approximate.", "A shell's centre is the mean energy of the middle 80% of its filled states, over all its element's atoms, and its marks are the means around their 10% and 90% points. Its count includes its share of the bonds, so a formally empty shell has one too.", "Energies are from the Fermi level, and states are counted down to −17 eV. A shell may have gaps between its marks, so its centre is a mean and needn't be a level. Weight in a distant band can pull a mark far out, and the centre too.", "Densities of states are of both spins, and are converged to about 5%, except beside narrow peaks and in dips. Those at the Fermi level are averaged over about 0.1 eV, so beside a steep edge they take in its tail.", "The rest of the states lies in shells that aren't named, such as most elements' outer s, or in no orbital, as between the atoms. Most metals' empty p shells aren't projected on, so their neighbours' counts and shares take in part of that weight.", "The d shell of Y is wide enough to take in part of the neighbours' states, so its weight in the filled states and at the Fermi level can be too high."], "caution": "The crystal's structure or ground state is in some doubt; see the notes after the results.", "values": {"filled_shells": {"Y 4d": {"electrons_per_atom": 1.3, "centre_eV": -4.48, "lower_mark_eV": -9.2, "upper_mark_eV": -1.5}, "B 2p": {"electrons_per_atom": 2.5, "centre_eV": -4.56, "lower_mark_eV": -10.8, "upper_mark_eV": -1.5}}, "states_at_the_fermi_level_per_eV_per_atom": 0.042, "mean_states_per_eV_per_atom_in_ranges_from_the_fermi_level": {"−1.5 to 0 eV": 0.15, "−0.3 to 0 eV": 0.053, "0 to 0.3 eV": 0.033, "0 to 1.5 eV": 0.061}, "shares_at_the_fermi_level_percent": {"B 2p": 76, "Y 4d": 22, "the rest": 1}, "states_at_the_fermi_level_per_eV_per_atom_of_its_element": {"Y 4d": 0.13, "B 2p": 0.037}}, "structure": {"cell": {"a": 8.238}, "sites": [["Na", "4a", 0, 0, 0], ["Y", "4b", 0.5, 0.5, 0.5], ["B", "48g", 0.1007, 0.25, 0.25]], "relaxed_in": "r²SCAN", "starting_structure": "a guess, made by putting other elements into another crystal's structure, and relaxing or resizing it with learned potentials"}, "ground_state": {"method": "r²SCAN", "program": "our DFT code", "energy_above_hull_meV_per_atom": 0, "magnetic_order": "none"}, "notes_on_the_results": {"notes": ["Within 1.5 eV of the Fermi level the density of states, per eV and atom and averaged over about 0.1 eV, is highest (0.46) at the lower end of that range. Within 1.5 eV of the Fermi level it is lowest (0.032) at +0.20 eV.", "The remaining notes are on the crystal's structure and ground state.", "Learned potentials relaxed some other structures of this formula and put them higher, and DFT didn't calculate them, so one may still be lower.", "The ground state's bands, in r²SCAN, touch or overlap only slightly, and that functional can close a real gap."]}, "run_times": {"this_property": ["Our DFT code, r²SCAN single point with density of states (14 atoms, 8×8×8 k-mesh, 14×14×14 k-mesh for the density of states): 9 s on 16 vCPUs (Intel Xeon)."]}}